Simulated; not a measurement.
{"material": "amorphous Si₄₄Ta₄₀La₁₆ oxynitride with 9% N", "family": "silicate, aluminate and oxynitride glasses", "design": {"Al": 0, "Mg": 0, "Sr": 0, "La": 16, "Y": 0, "Sc": 0, "Ta": 40, "Ti": 0, "nitrogen": 9}, "nominal_atomic_percent": {"Si": 14.53, "Ta": 13.21, "La": 5.28, "O": 60.95, "N": 6.03}, "method": "One small cell of this glass, which a learned potential quenched from the melt. r²SCAN in the DFT code relaxed the atoms without spin, in a cell whose volume the potential had set, and HSE06 was run on the result. A gap lies between a cell's highest filled and lowest empty levels at Γ, so tail and defect states count. The formation energy is from the elements' crystals and O₂ and N₂ molecules, with no correction. The quench is many orders of magnitude faster than any real melt's, and the glass has no hydrogen or pores, so a deposited film may be denser or lighter. This composition may crystallise, unmix or lose nitrogen when it is really melted.", "check_against_measurements": "None of these values has been checked against measurements.", "atoms_in_the_cell": {"La": 4, "N": 5, "O": 50, "Si": 12, "Ta": 11}, "shows_crystalline_order": false, "formation_energy_ev_per_atom": -2.841, "r2scan_gap_ev": 2.931, "hse06_gap_ev": 3.856, "relaxation": {"converged": true, "steps": 11, "energy_change_ev": -0.329, "largest_force_left_ev_per_angstrom": 0.036}, "structure_from_the_learned_potential": {"cubic_cell_side_angstrom": 10.675, "positions_angstrom": {"La": [[5.536, 7.112, 2.3], [9.873, 6.954, 3.667], [8.568, 10.168, 6.489], [5.4, 0.262, 0.624]], "N": [[10.283, 10.492, 0.302], [3.961, 5.559, 1.41], [0.483, 1.557, 8.709], [3.992, 8.606, 5.87], [8.66, 1.96, 10.097]], "O": [[0.863, 6.902, 7.914], [9.123, 9.244, 2.739], [10.361, 7.823, 10.269], [1.393, 6.967, 5.215], [6.266, 4.135, 1.626], [3.606, 7.748, 3.216], [6.153, 7.284, 9.684], [7.863, 1.395, 7.509], [2.316, 3.039, 3.496], [1.373, 9.074, 6.589], [0.486, 2.285, 0.746], [2.846, 10.36, 4.396], [2.136, 9.561, 9.438], [5.713, 2.419, 10.058], [5.305, 6.421, 7.274], [4.798, 4.978, 9.537], [9.517, 2.456, 5.263], [9.191, 6.284, 8.601], [9.783, 7.837, 5.932], [7.071, 8.456, 7.524], [5.854, 10.02, 9.26], [7.993, 0.569, 4.063], [0.903, 8.817, 3.201], [4.009, 1.868, 5.171], [4.064, 2.165, 1.375], [5.876, 10.271, 5.964], [2.11, 7.528, 0.488], [0.847, 5.763, 2.415], [8.088, 9.014, 10.012], [8.385, 2.992, 2.897], [4.179, 9.036, 0.533], [0.134, 0.579, 6.401], [3.657, 7.416, 9.084], [5.895, 3.419, 7.133], [10.108, 9.644, 8.424], [0.741, 5.469, 10.116], [7.695, 4.315, 8.869], [9.86, 4.037, 7.415], [6.471, 9.645, 2.358], [1.966, 0.411, 1.889], [3.924, 4.45, 5.34], [7.97, 5.729, 2.846], [7.408, 8.733, 4.659], [5.788, 6.652, 4.761], [1.704, 3.03, 6.047], [6.465, 4.024, 4.275], [10.306, 1.129, 3.139], [7.721, 5.402, 6.434], [2.993, 0.45, 7.359], [2.547, 3.776, 0.453]], "Si": [[8.597, 5.047, 7.74], [3.014, 3.148, 5.018], [7.695, 9.739, 3.386], [0.599, 7.644, 6.507], [4.955, 6.458, 8.884], [10.643, 6.584, 9.246], [7.315, 4.24, 2.903], [9.691, 9.258, 9.959], [10.258, 1.501, 10.262], [6.762, 8.718, 9.125], [9.03, 1.868, 3.852], [3.061, 8.446, 10.223]], "Ta": [[4.665, 3.979, 0.532], [0.091, 2.461, 6.817], [5.83, 8.11, 5.965], [0.222, 10.298, 2.182], [1.274, 10.511, 8.003], [5.829, 4.746, 5.931], [2.534, 8.453, 4.473], [2.153, 2.306, 1.75], [4.041, 0.057, 5.846], [7.298, 2.476, 8.947], [1.973, 5.71, 0.977]]}}, "structure_relaxed_by_dft": {"cubic_cell_side_angstrom": 10.675, "positions_angstrom": {"La": [[5.549, 7.136, 2.262], [9.874, 6.988, 3.661], [8.562, 10.201, 6.469], [5.383, 0.305, 0.65]], "N": [[10.351, 10.434, 0.293], [3.985, 5.652, 1.306], [0.45, 1.537, 8.708], [4.004, 8.597, 5.886], [8.659, 1.856, 10.235]], "O": [[0.786, 6.896, 7.884], [9.152, 9.269, 2.722], [10.334, 7.766, 10.258], [1.356, 6.98, 5.201], [6.24, 4.18, 1.657], [3.573, 7.692, 3.23], [6.129, 7.374, 9.652], [8.108, 1.468, 7.525], [2.238, 3.079, 3.538], [1.42, 9.057, 6.581], [0.519, 2.285, 0.743], [2.864, 10.33, 4.387], [2.168, 9.56, 9.438], [5.705, 2.386, 10.097], [5.282, 6.429, 7.272], [4.9, 4.99, 9.522], [9.505, 2.42, 5.227], [9.143, 6.2, 8.633], [9.77, 7.905, 5.894], [7.078, 8.508, 7.517], [5.934, 10.146, 9.261], [7.977, 0.568, 4.014], [0.944, 8.826, 3.183], [3.934, 1.885, 5.2], [4.051, 2.21, 1.482], [5.882, 10.289, 5.932], [2.06, 7.621, 0.56], [0.903, 5.752, 2.39], [8.111, 9.05, 9.991], [8.365, 3.0, 2.876], [4.221, 9.007, 0.52], [0.163, 0.539, 6.392], [3.604, 7.335, 9.151], [5.856, 3.376, 7.072], [10.137, 9.581, 8.395], [0.779, 5.466, 10.082], [7.702, 4.172, 8.879], [9.84, 4.036, 7.366], [6.504, 9.623, 2.302], [1.998, 0.449, 1.885], [3.853, 4.464, 5.359], [7.976, 5.727, 2.876], [7.416, 8.736, 4.617], [5.776, 6.71, 4.733], [1.646, 3.019, 6.098], [6.45, 4.02, 4.3], [10.29, 1.12, 3.089], [7.652, 5.373, 6.489], [3.006, 0.403, 7.354], [2.574, 3.81, 0.48]], "Si": [[8.548, 4.974, 7.76], [2.944, 3.17, 5.062], [7.707, 9.734, 3.351], [0.573, 7.675, 6.492], [4.964, 6.482, 8.892], [10.609, 6.533, 9.221], [7.296, 4.255, 2.936], [9.716, 9.217, 9.931], [10.296, 1.472, 10.29], [6.771, 8.792, 9.11], [9.012, 1.856, 3.812], [3.061, 8.439, 10.242]], "Ta": [[4.652, 4.029, 0.531], [0.011, 2.418, 6.832], [5.837, 8.11, 5.951], [0.275, 10.287, 2.175], [1.269, 10.498, 7.998], [5.774, 4.731, 5.954], [2.57, 8.419, 4.515], [2.162, 2.353, 1.785], [4.051, 0.082, 5.828], [7.345, 2.348, 9.029], [1.973, 5.773, 0.934]]}}, "run_times": ["a learned potential's quench at 7 K/ps in LAMMPS, 4 melts to a run, 4 runs (400 atoms): 3,141 to 3,198 s each on 4 vCPUs (AMD EPYC).", "a learned potential's quench of 6 small cells in LAMMPS (82 atoms): 239 s on 4 vCPUs (AMD EPYC).", "r²SCAN relaxation, 6 runs (81 to 82 atoms): 103 to 254 s each on 16 vCPUs (Intel Xeon).", "r²SCAN single point, 6 runs (81 to 82 atoms): 5 to 16 s each on 16 vCPUs (AMD EPYC, Intel Xeon).", "HSE06 single point, 6 runs (81 to 82 atoms): 23 to 39 s each on 16 vCPUs (Intel Xeon)."]}